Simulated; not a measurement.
{"series": "Competing phases: Ruddlesden–Popper Sr₃M₂O₇, stress-free", "what_changes": "M", "about": "These values are gathered from the members' own records, and the series may have further members that aren't given here. A pair of members is compared in the methods that have both. The methods disagree on it if two put it in opposite orders, each by more than any stated margin, and it's otherwise too close to tell if one is within that margin. Signs are counted likewise. A percentage is null where the mean size is within the margin. Agreement between methods doesn't show that they're right.", "quantities": [{"quantity": "its energy over the compounds into which it could split, in meV per formula unit", "methods_and_checks": ["DFT in VASP at 0 K, in small ordered cells, from structures that the learned potential PET-MAD proposed. Each functional has its own relaxations, but for HSE06, which is on the r²SCAN+rVV10 structures. For such cells it has no check against measurements."], "members": [{"member": "Hf", "r²SCAN+rVV10": 109.9, "PBEsol": 62.0, "LDA": 110.0, "HSE06": 37.6}, {"member": "Sn", "r²SCAN+rVV10": -106.9, "PBEsol": -143.5, "LDA": -95.5, "HSE06": -165.6}, {"member": "Ti", "r²SCAN+rVV10": -234.1, "PBEsol": -241.8, "LDA": -231.1, "HSE06": -256.5}, {"member": "Zr", "r²SCAN+rVV10": 129.3, "PBEsol": 70.6, "LDA": 122.7, "HSE06": 48.8}], "agreement": {"margin": 1.5, "all methods": {"on_each_member's_sign": {"agree": 4, "disagree": 0}, "on_each_pair's_order": {"agree": 6, "disagree": 0}}, "PBEsol against r²SCAN+rVV10": {"on_each_member's_sign": {"agree": 4, "disagree": 0}, "on_each_pair's_order": {"agree": 6, "disagree": 0}, "mean_difference": -37.7, "mean_absolute_difference_as_percent_of_the_mean_size": 26.0, "mean_absolute_difference_in_changes_between_members_as_percent_of_their_mean_size": 12.6}, "LDA against r²SCAN+rVV10": {"on_each_member's_sign": {"agree": 4, "disagree": 0}, "on_each_pair's_order": {"agree": 6, "disagree": 0}, "mean_difference": 1.97, "mean_absolute_difference_as_percent_of_the_mean_size": 3.6, "mean_absolute_difference_in_changes_between_members_as_percent_of_their_mean_size": 4.4}, "HSE06 against r²SCAN+rVV10": {"on_each_member's_sign": {"agree": 4, "disagree": 0}, "on_each_pair's_order": {"agree": 6, "disagree": 0}, "mean_difference": -58.5, "mean_absolute_difference_as_percent_of_the_mean_size": 40.3, "mean_absolute_difference_in_changes_between_members_as_percent_of_their_mean_size": 14.4}}}]}